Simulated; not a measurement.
{"material": "P-4m2 InGaSb₂(100) [zincblende (110)] on R-3 TiNb₃O₆(10-11)", "family": "junctions of semiconductors and insulators", "design": {"substrate": "TiNb3O6", "film": "InGaSb2", "fit": 1}, "method": "One abrupt interface between two stoichiometric slabs in vacuum, at 0 K, with the film strained to the substrate. Indices are on the axes of each space group's standard setting. Each crystal was relaxed beforehand in r²SCAN+rVV10 in VASP. The learned potential PET-MAD ranked its faces and endings, and with D3 chose the arrangement, and but for magnetic metals and some other magnets set the film's thinning and inner displacements and each slab's far face, which DFT holds as they are. r²SCAN+rVV10 in our DFT code (PAW, 480 eV, dipole correction) relaxed up to 6 Å on each side of the interface, and the same atoms of each slab alone, for up to three pairs of endings. The values are those of the pair with the highest work of separation less the cost of its two cuts, which is the potential's less what the bare slabs gain in DFT. Band edges are those of the unstrained bulk crystals in HSE06, plus any spin–orbit shift from r²SCAN in VASP, lined up by the atoms' potentials in each slab's middle, and followed to the interface along any field there.", "check_against_measurements": {"summary": "The valence offsets were compared with published measurements on 103 pairs, whatever face was measured, and the conduction offsets on 40, many of them derived from measured gaps. They were 0.91 and 0.93 eV off (root mean square). Half of the valence offsets were within 0.38 eV, but 19 missed by over 1 eV, and the worst by 3.9 eV. Sorted afterwards, those with a face that is said to be made neutral by a partly filled plane, or with a warning of a field, did no better than predicting no change, and those with a gap of over 6 eV were about 1.2 eV off. The work and the dipole are unchecked. About a fifth of the library was added after this comparison: most of its magnets, ordered alloys and semimetals, every crystal of over 24 atoms, and those with Pr, Nd or a noble gas.", "properties": {"valence offset": {"bar": "missed, with a mean error in a change of 0.92 eV, against a bar of 0.35 and 1.76 for predicting no change", "least_change_taken_as_resolved": "0.95 eV"}, "conduction offset": {"bar": "missed, with a mean error in a change of 0.70 eV, against a bar of 0.35 and 1.42 for predicting no change", "least_change_taken_as_resolved": "0.95 eV"}}}, "warnings": ["Under this face, InGaSb₂'s ordered cell has planes with unlike shares of In and Ga, where a random alloy's are alike. So its bare levels and the values belong to this ordering and ending, and needn't be the alloy's.", "InGaSb₂ is a small ordered cell, which stands for a crystal whose mixed atoms are usually disordered. Its gap and band edges may differ from a random one's by a few tenths of an eV.", "Nothing tests how far the two crystals would react in time, or whether this interface could be grown. Other faces, endings or oxygen contents can give very different values."], "caution": "Some of these results are doubtful; see the notes after them.", "substrate": {"formula": "TiNb3O6", "space_group": "R-3", "lattice_lengths_A": [7.904, 7.904, 14.392], "face": "(10-11)", "cells_in_the_ending": 1, "outer_planes_before_relaxing": "O, O at 0.5 Å, TiNbO at 0.9 Å, O₂ at 1.5 Å", "on_the_relaxed_bare_face": "each element's outermost atom lies at a depth of 0.0 Å for O, 0.8 Å for Nb and 1.2 Å for Ti", "hse06_gap_eV": 1.35, "r2scan_rvv10_gap_without_spin_orbit_coupling_eV": 0.72, "spin_orbit_coupling_included": true, "bare_ionisation_energy_eV": 4.94, "bare_electron_affinity_eV": 3.59}, "film": {"formula": "InGaSb2", "space_group": "P-4m2", "lattice_lengths_A": [4.445, 4.445, 6.388], "face": "(100)", "cells_in_the_ending": 1, "outer_planes_before_relaxing": "InSb, GaSb at 2.2 Å", "on_the_relaxed_bare_face": "each element's outermost atom lies at a depth of 0.0 Å for Sb, 0.7 Å for In and 2.4 Å for Ga", "note": "The lattice lengths are the unstrained crystal's, and the bare levels the strained film's.", "hse06_gap_eV": 0.11, "r2scan_rvv10_gap_without_spin_orbit_coupling_eV": 0.06, "spin_orbit_coupling_included": true, "bare_ionisation_energy_eV": 4.41, "bare_electron_affinity_eV": 4.3}, "fit": "3 cells of InGaSb₂(100) on 2 of TiNb₃O₆(10-11), with [011] along [1-210], in 84.0 Å² and 220 atoms; the film is strained by +1.7% and −3.1% in the plane and +0.5% along its normal", "values": {"valence_offset_eV": 0.54, "conduction_offset_eV": -0.69, "work_of_separation_J_per_m2": 0.87, "shortest_distance_across_A": 2.15, "interface_dipole_eV": 0.01, "alignment": "straddling (type I), with the lower conduction edge in InGaSb₂ and the higher valence edge in InGaSb₂"}, "standard_errors": {}, "definitions": {"valence_offset_eV": "The film's valence edge less the substrate's.", "conduction_offset_eV": "The film's conduction edge less the substrate's.", "work_of_separation_J_per_m2": "The energy to part the interface into two relaxed slabs, with the film still strained.", "shortest_distance_across_A": "The shortest distance between an atom of the substrate and one of the film.", "interface_dipole_eV": "How far joining raises the film's levels against the substrate's, from where a common vacuum level puts them."}, "search": ["the learned potential PET-MAD, with D3's dispersion, relaxed 64 placings of 2 pairs of endings, and has a work of separation of 0.88 J/m² for this one", "TiNb₃O₆ ends, before relaxing and in one cell of its face, in O, O at 0.5 Å, TiNbO at 0.9 Å, O₂ at 1.5 Å", "InGaSb₂ ends, before relaxing and in one cell of its face, in InSb, GaSb at 2.2 Å", "InGaSb₂'s indices are on its ordered cell's axes, and its (100) is the (110) face of its parent zincblende"], "other_endings": ["in the same DFT with InGaSb₂ ending in GaSb, InSb at 2.2 Å, which ranks 0.03 J/m² behind: valence offset +0.57 eV, conduction offset −0.67 eV, dipole +0.19 eV and work of separation 0.84 J/m², with a bare ionisation energy of 4.57 eV for InGaSb₂ and Ga–O nearest across (its joined cell's furthest atom, of Ga, moved 0.71 Å)"], "bonding": "shortest distance across 2.15 Å (In–O, the film's atom first); contacts within 1.17 times their covalent radii and 0.7 Å of both atoms' shortest: In–O 2.4 per nm² at 2.15–2.17 Å, Sb–Ti 2.4 per nm² at 2.97–3.00 Å, Sb–Nb 1.2 per nm² at 3.08 Å", "structure": {"cell_A": [[-4.718, 6.342, 0.0], [-8.525, -6.342, 0.0], [0.0, 0.0, 60.48]], "symbols": "O O Nb Ti O O O Nb Nb O O Nb Nb O O O Ti Nb O O O O Nb Ti O O O Nb Nb O O Nb Nb O O O Ti Nb O O O O Nb Ti O O O Nb Nb O O Nb Nb O O O Ti Nb O O O O Nb Ti O O O Nb Nb O O Nb Nb O O O Ti Nb O O O O Nb Ti O O O Nb Nb O O Nb Nb O O O Ti Nb O O O O Nb Ti O O O Nb Nb O O Nb Nb O O O Ti Nb O O O O Nb Ti O O O Nb Nb O O Nb Nb O O O Ti Nb O O O O Nb Ti O O O Nb Nb O O Nb Nb O O O Ti Nb O O Ga Sb In Sb Ga Sb In Sb Ga Sb In Sb Ga Sb In Sb Ga Sb In Sb Ga Sb In Sb Ga Sb In Sb Ga Sb In Sb Ga Sb In Sb Ga Sb In Sb Ga Sb In Sb Ga Sb In Sb Ga Sb In Sb Ga Sb In Sb Ga Sb In Sb", "substrate_atoms": 160, "positions_from_the_learned_potential_A": [[-5.0, 0.92, 7.3], [-2.25, 2.26, 7.74], [-4.32, 2.57, 8.06], [-9.92, -2.55, 8.5], [-8.12, -3.0, 8.3], [-3.4, 4.38, 8.67], [-9.66, -0.67, 8.77], [-4.96, 0.12, 9.07], [-2.41, 1.13, 9.53], [-8.78, -5.76, 9.67], [-10.08, -3.31, 10.21], [-7.93, -3.88, 10.26], [-3.57, 3.52, 10.65], [-7.36, -2.05, 10.96], [-11.69, -0.72, 11.14], [-2.18, 0.36, 11.46], [-7.05, -0.32, 11.59], [-4.1, 1.01, 11.71], [-6.15, 1.51, 12.08], [-3.41, 2.82, 12.55], [-6.93, -0.67, 13.43], [-4.18, 0.65, 13.9], [-6.24, 1.14, 14.26], [-3.28, 2.49, 14.39], [-1.52, 1.82, 14.48], [-5.3, 2.89, 14.84], [-11.52, -2.11, 15.02], [-4.93, 5.0, 15.35], [-10.91, -0.3, 15.74], [-8.78, -0.86, 15.87], [-3.47, 1.6, 16.29], [-1.34, 1.04, 16.43], [-5.42, 2.08, 16.81], [-9.25, -3.49, 17.14], [-5.05, 4.19, 17.33], [-10.72, -1.08, 17.68], [-8.97, -1.75, 17.77], [-12.63, -0.4, 17.91], [-1.44, 0.09, 18.26], [-5.32, 1.41, 18.73], [-8.84, -2.08, 19.61], [-4.18, 5.58, 20.08], [-8.14, -0.27, 20.44], [-5.18, 1.07, 20.57], [-3.43, 0.41, 20.66], [-9.1, -4.87, 21.02], [-4.9, 2.82, 21.21], [-8.74, -2.75, 21.53], [-4.29, 4.62, 21.92], [-10.68, -2.28, 22.05], [-5.37, 0.18, 22.48], [-9.87, -0.38, 22.61], [-0.7, 0.66, 22.99], [-2.63, 1.43, 23.32], [-8.86, -3.57, 23.51], [-4.1, 3.84, 23.87], [-10.88, -3.17, 23.95], [-7.91, -1.82, 24.09], [-9.97, -1.33, 24.44], [-7.22, -0.01, 24.92], [-2.22, 2.84, 25.79], [-8.0, -2.2, 26.26], [-10.05, -1.7, 26.64], [-7.09, -0.37, 26.74], [-11.96, -1.04, 26.9], [-2.47, 0.06, 27.21], [-8.71, -4.97, 27.39], [-2.1, 2.17, 27.73], [-8.1, -3.16, 28.09], [-4.06, 2.65, 28.25], [-7.26, -1.28, 28.66], [-11.74, -1.81, 28.87], [-9.19, -0.81, 29.22], [-4.49, 0.03, 29.5], [-2.22, 1.31, 29.67], [-7.87, -4.0, 30.03], [-4.26, 1.85, 30.1], [-9.78, -3.3, 30.34], [-3.3, 3.46, 30.67], [-8.93, -1.6, 31.07], [-11.62, 0.92, 7.3], [-8.87, 2.26, 7.74], [-6.23, -3.78, 8.06], [-8.01, 3.79, 8.5], [-6.22, 3.34, 8.3], [-5.31, -1.96, 8.67], [-3.04, -0.67, 8.77], [-11.58, 0.12, 9.07], [-9.03, 1.13, 9.53], [-6.88, 0.59, 9.67], [-8.18, 3.03, 10.21], [-6.03, 2.46, 10.26], [-5.47, -2.82, 10.65], [-5.46, 4.29, 10.96], [-5.07, -0.72, 11.14], [-8.81, 0.36, 11.46], [-0.43, -0.32, 11.59], [-10.73, 1.01, 11.71], [-8.05, -4.83, 12.08], [-5.32, -3.52, 12.55], [-5.03, 5.67, 13.43], [-10.81, 0.65, 13.9], [-8.14, -5.2, 14.26], [-9.9, 2.49, 14.39], [-8.15, 1.82, 14.48], [-7.2, -3.45, 14.84], [-4.9, -2.11, 15.02], [-6.83, -1.34, 15.35], [-4.29, -0.3, 15.74], [-2.16, -0.86, 15.87], [-10.09, 1.6, 16.29], [-7.96, 1.04, 16.43], [-7.32, -4.27, 16.81], [-7.35, 2.85, 17.14], [-6.95, -2.15, 17.33], [-4.1, -1.08, 17.68], [-7.07, 4.59, 17.77], [-6.01, -0.4, 17.91], [-8.06, 0.09, 18.26], [-7.22, -4.93, 18.73], [-6.93, 4.26, 19.61], [-6.09, -0.77, 20.08], [-1.52, -0.27, 20.44], [-11.8, 1.07, 20.57], [-10.05, 0.41, 20.66], [-7.2, 1.48, 21.02], [-6.8, -3.53, 21.21], [-6.83, 3.59, 21.53], [-6.19, -1.72, 21.92], [-4.06, -2.28, 22.05], [-12.0, 0.18, 22.48], [-3.24, -0.38, 22.61], [-7.32, 0.66, 22.99], [-9.25, 1.43, 23.32], [-6.95, 2.77, 23.51], [-6.01, -2.5, 23.87], [-8.97, 3.18, 23.95], [-6.01, 4.52, 24.09], [-3.35, -1.33, 24.44], [-0.6, -0.01, 24.92], [-8.84, 2.84, 25.79], [-6.08, 4.16, 26.26], [-3.42, -1.68, 26.62], [-5.18, 5.98, 26.75], [-5.34, -1.04, 26.82], [-9.09, 0.03, 27.22], [-6.8, 1.38, 27.38], [-8.7, 2.16, 27.69], [-6.21, 3.21, 28.08], [-5.95, -3.74, 28.2], [-5.37, 5.08, 28.69], [-5.13, -1.79, 28.79], [-2.6, -0.79, 29.2], [-11.08, -0.01, 29.61], [-8.79, 1.3, 29.64], [-6.02, 2.43, 30.0], [-6.09, -4.5, 30.04], [-7.95, 3.1, 30.27], [-5.25, -2.8, 30.56], [-2.6, -1.55, 31.1], [-5.27, -3.46, 52.31], [-7.49, -2.27, 53.18], [-7.66, -0.82, 50.73], [-9.9, 0.92, 50.56], [-5.27, -3.91, 48.39], [-7.51, -2.42, 48.39], [-7.66, -0.74, 46.16], [-9.9, 0.97, 46.16], [-5.27, -3.91, 43.92], [-7.51, -2.42, 43.92], [-7.66, -0.74, 41.69], [-9.9, 0.97, 41.69], [-5.27, -3.91, 39.46], [-7.51, -2.42, 39.46], [-7.68, -0.7, 37.24], [-9.93, 0.98, 37.23], [-5.32, -3.84, 35.05], [-7.52, -2.35, 34.98], [-7.84, -0.7, 32.72], [-9.9, 1.19, 32.78], [-5.57, 2.88, 52.31], [-3.07, -2.27, 53.18], [-3.25, -0.82, 50.73], [-5.48, 0.92, 50.56], [-5.58, 2.43, 48.39], [-7.81, 3.92, 48.39], [-3.25, -0.74, 46.16], [-5.48, 0.97, 46.16], [-5.58, 2.43, 43.92], [-7.81, 3.92, 43.92], [-3.25, -0.74, 41.69], [-5.48, 0.97, 41.69], [-5.58, 2.43, 39.46], [-7.81, 3.92, 39.46], [-3.23, -0.79, 37.19], [-5.45, 0.94, 37.24], [-5.56, 2.24, 34.92], [-7.74, 3.8, 34.99], [-3.1, -0.63, 32.98], [-5.44, 0.86, 32.64], [-9.68, -3.46, 52.31], [-3.38, 4.07, 53.18], [-12.08, -0.82, 50.73], [-1.07, 0.92, 50.56], [-9.69, -3.91, 48.39], [-3.4, 3.92, 48.39], [-12.08, -0.74, 46.16], [-1.07, 0.97, 46.16], [-9.69, -3.91, 43.92], [-3.4, 3.92, 43.92], [-12.08, -0.74, 41.69], [-1.07, 0.97, 41.69], [-9.69, -3.91, 39.46], [-3.4, 3.92, 39.46], [-12.1, -0.77, 37.2], [-1.08, 0.95, 37.27], [-9.63, -3.91, 35.09], [-3.42, 3.82, 34.97], [-12.11, -0.44, 33.13], [-1.06, 1.23, 32.8]], "relaxed_positions_A": [[-5.0, 0.92, 7.3], [-2.25, 2.26, 7.74], [-4.32, 2.57, 8.06], [-9.92, -2.55, 8.5], [-8.12, -3.0, 8.3], [-3.4, 4.38, 8.67], [-9.66, -0.67, 8.77], [-4.96, 0.12, 9.07], [-2.41, 1.13, 9.53], [-8.78, -5.76, 9.67], [-10.08, -3.31, 10.21], [-7.93, -3.88, 10.26], [-3.57, 3.52, 10.65], [-7.36, -2.05, 10.96], [-11.69, -0.72, 11.14], [-2.18, 0.36, 11.46], [-7.05, -0.32, 11.59], [-4.1, 1.01, 11.71], [-6.15, 1.51, 12.08], [-3.41, 2.82, 12.55], [-6.93, -0.67, 13.43], [-4.18, 0.65, 13.9], [-6.24, 1.14, 14.26], [-3.28, 2.49, 14.39], [-1.52, 1.82, 14.48], [-5.3, 2.89, 14.84], [-11.52, -2.11, 15.02], [-4.93, 5.0, 15.35], [-10.91, -0.3, 15.74], [-8.78, -0.86, 15.87], [-3.47, 1.6, 16.29], [-1.34, 1.04, 16.43], [-5.42, 2.08, 16.81], [-9.25, -3.49, 17.14], [-5.05, 4.19, 17.33], [-10.72, -1.08, 17.68], [-8.97, -1.75, 17.77], [-12.63, -0.4, 17.91], [-1.44, 0.09, 18.26], [-5.32, 1.41, 18.73], [-8.84, -2.08, 19.61], [-4.18, 5.58, 20.08], [-8.14, -0.27, 20.44], [-5.18, 1.07, 20.57], [-3.43, 0.41, 20.66], [-9.1, -4.87, 21.02], [-4.9, 2.82, 21.21], [-8.74, -2.75, 21.53], [-4.29, 4.62, 21.92], [-10.68, -2.28, 22.05], [-5.37, 0.18, 22.48], [-9.87, -0.38, 22.61], [-0.7, 0.66, 22.99], [-2.63, 1.43, 23.32], [-8.86, -3.57, 23.51], [-4.1, 3.84, 23.87], [-10.88, -3.17, 23.95], [-7.91, -1.82, 24.09], [-9.97, -1.33, 24.44], [-7.22, -0.01, 24.92], [-2.22, 2.84, 25.79], [-8.0, -2.19, 26.27], [-10.05, -1.69, 26.64], [-7.08, -0.35, 26.75], [-11.95, -1.01, 26.88], [-2.47, 0.06, 27.18], [-8.7, -4.95, 27.38], [-2.1, 2.16, 27.72], [-8.09, -3.14, 28.1], [-4.07, 2.65, 28.22], [-7.26, -1.25, 28.65], [-11.75, -1.81, 28.84], [-9.2, -0.79, 29.21], [-4.52, 0.03, 29.5], [-2.23, 1.32, 29.65], [-7.89, -3.99, 30.05], [-4.29, 1.85, 30.04], [-9.8, -3.28, 30.32], [-3.33, 3.46, 30.64], [-8.93, -1.57, 31.05], [-11.62, 0.92, 7.3], [-8.87, 2.26, 7.74], [-6.23, -3.78, 8.06], [-8.01, 3.79, 8.5], [-6.22, 3.34, 8.3], [-5.31, -1.96, 8.67], [-3.04, -0.67, 8.77], [-11.58, 0.12, 9.07], [-9.03, 1.13, 9.53], [-6.88, 0.59, 9.67], [-8.18, 3.03, 10.21], [-6.03, 2.46, 10.26], [-5.47, -2.82, 10.65], [-5.46, 4.29, 10.96], [-5.07, -0.72, 11.14], [-8.81, 0.36, 11.46], [-0.43, -0.32, 11.59], [-10.73, 1.01, 11.71], [-8.05, -4.83, 12.08], [-5.32, -3.52, 12.55], [-5.03, 5.67, 13.43], [-10.81, 0.65, 13.9], [-8.14, -5.2, 14.26], [-9.9, 2.49, 14.39], [-8.15, 1.82, 14.48], [-7.2, -3.45, 14.84], [-4.9, -2.11, 15.02], [-6.83, -1.34, 15.35], [-4.29, -0.3, 15.74], [-2.16, -0.86, 15.87], [-10.09, 1.6, 16.29], [-7.96, 1.04, 16.43], [-7.32, -4.27, 16.81], [-7.35, 2.85, 17.14], [-6.95, -2.15, 17.33], [-4.1, -1.08, 17.68], [-7.07, 4.59, 17.77], [-6.01, -0.4, 17.91], [-8.06, 0.09, 18.26], [-7.22, -4.93, 18.73], [-6.93, 4.26, 19.61], [-6.09, -0.77, 20.08], [-1.52, -0.27, 20.44], [-11.8, 1.07, 20.57], [-10.05, 0.41, 20.66], [-7.2, 1.48, 21.02], [-6.8, -3.53, 21.21], [-6.83, 3.59, 21.53], [-6.19, -1.72, 21.92], [-4.06, -2.28, 22.05], [-12.0, 0.18, 22.48], [-3.24, -0.38, 22.61], [-7.32, 0.66, 22.99], [-9.25, 1.43, 23.32], [-6.95, 2.77, 23.51], [-6.01, -2.5, 23.87], [-8.97, 3.18, 23.95], [-6.01, 4.52, 24.09], [-3.35, -1.33, 24.44], [-0.6, -0.01, 24.92], [-8.84, 2.84, 25.79], [-6.08, 4.16, 26.25], [-3.42, -1.68, 26.61], [-5.17, 5.99, 26.76], [-5.33, -1.01, 26.81], [-9.09, 0.04, 27.2], [-6.79, 1.4, 27.37], [-8.71, 2.15, 27.69], [-6.21, 3.23, 28.08], [-5.96, -3.73, 28.18], [-5.37, 5.11, 28.67], [-5.14, -1.79, 28.77], [-2.61, -0.77, 29.19], [-11.11, -0.01, 29.6], [-8.82, 1.32, 29.63], [-6.04, 2.44, 30.0], [-6.12, -4.5, 30.01], [-7.96, 3.11, 30.26], [-5.27, -2.8, 30.54], [-2.62, -1.52, 31.08], [-5.27, -3.5, 52.3], [-7.49, -2.3, 53.17], [-7.67, -0.86, 50.72], [-9.9, 0.88, 50.55], [-5.28, -3.94, 48.38], [-7.51, -2.46, 48.38], [-7.67, -0.78, 46.15], [-9.9, 0.94, 46.15], [-5.28, -3.94, 43.91], [-7.51, -2.46, 43.91], [-7.67, -0.78, 41.68], [-9.9, 0.94, 41.68], [-5.28, -3.94, 39.45], [-7.51, -2.46, 39.45], [-7.69, -0.73, 37.23], [-9.95, 0.96, 37.21], [-5.34, -3.86, 35.02], [-7.54, -2.34, 34.95], [-7.83, -0.68, 32.7], [-9.96, 1.15, 32.76], [-5.58, 2.84, 52.3], [-3.08, -2.3, 53.17], [-3.25, -0.86, 50.72], [-5.49, 0.88, 50.55], [-5.58, 2.4, 48.38], [-7.82, 3.89, 48.38], [-3.25, -0.78, 46.15], [-5.49, 0.94, 46.15], [-5.58, 2.4, 43.91], [-7.82, 3.89, 43.91], [-3.25, -0.78, 41.68], [-5.49, 0.94, 41.68], [-5.58, 2.4, 39.45], [-7.82, 3.89, 39.45], [-3.23, -0.83, 37.17], [-5.45, 0.9, 37.24], [-5.56, 2.18, 34.91], [-7.74, 3.76, 34.98], [-3.1, -0.66, 32.99], [-5.42, 0.82, 32.63], [-9.69, -3.5, 52.3], [-3.38, 4.04, 53.17], [-12.08, -0.86, 50.72], [-1.07, 0.88, 50.55], [-9.69, -3.94, 48.38], [-3.4, 3.89, 48.38], [-12.08, -0.78, 46.15], [-1.08, 0.94, 46.15], [-9.69, -3.94, 43.91], [-3.4, 3.89, 43.91], [-12.08, -0.78, 41.68], [-1.08, 0.94, 41.68], [-9.69, -3.94, 39.45], [-3.4, 3.89, 39.45], [-12.1, -0.81, 37.18], [-1.08, 0.92, 37.25], [-9.63, -3.93, 35.08], [-3.43, 3.78, 34.96], [-12.15, -0.48, 33.13], [-1.08, 1.22, 32.77]], "largest_force_eV_per_A": 0.039}, "notes_on_the_results": {"warnings": ["r²SCAN inverts InGaSb₂'s bands, at least with spin–orbit coupling, so its shifts are those of its p and s levels at Γ, which were told apart once beforehand. Its edges are less sure for that."]}, "run_times": ["structure search with the learned potential PET-MAD and D3 (220 atoms): 533 s on 16 vCPUs (AMD EPYC).", "r²SCAN+rVV10 potentials and edges of a bulk crystal in our DFT code, 2 runs (4 to 20 atoms): 4 to 7 s each on 16 vCPUs (AMD EPYC).", "HSE06 band edges of a bulk crystal in our DFT code (20 atoms): 40 s on 60 vCPUs (AMD EPYC).", "HSE06 band edges of a bulk crystal in our DFT code (4 atoms): 6 s on 16 vCPUs (AMD EPYC).", "r²SCAN+rVV10 relaxation of a slab in our DFT code, 5 runs (60 to 220 atoms): 100 to 1,674 s each on 16 vCPUs (AMD EPYC, Intel Xeon).", "r²SCAN+rVV10 single point of a slab in our DFT code, 5 runs (60 to 220 atoms): 62 to 589 s each on 16 vCPUs (Intel Xeon)."]}